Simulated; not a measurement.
{"material": "Fd-3m LuRh₂(110) on P-4m2 CdZnTe₂(100) [zincblende (110)]", "family": "metals on semiconductors and insulators", "design": {"substrate": "CdZnTe2", "film": "LuRh2", "fit": 1}, "method": "One abrupt interface between two stoichiometric slabs in vacuum, at 0 K, with the film strained to the substrate. Indices are on the axes of each space group's standard setting. Each crystal was relaxed beforehand in r²SCAN+rVV10 in VASP. The learned potential PET-MAD ranked its faces and endings, and with D3 chose the arrangement, and but for magnetic metals and some other magnets set the film's thinning and inner displacements and each slab's far face, which DFT holds as they are. r²SCAN+rVV10 in our DFT code (PAW, 480 eV, dipole correction) relaxed up to 6 Å on each side of the interface, and the same atoms of each slab alone, for up to three pairs of endings. The values are those of the pair with the highest work of separation less the cost of its two cuts, which is the potential's less what the bare slabs gain in DFT. Band edges are those of the unstrained bulk crystals in HSE06, plus any spin–orbit shift from r²SCAN in VASP, lined up by the atoms' potentials in each slab's middle, and followed to the interface along any field there.", "check_against_measurements": {"summary": "The barriers were compared with published measurements on 249 pairs, whatever face was measured and with a pair's two barriers related by its measured gap, and were 0.45 eV off for electrons and 0.53 for holes (root mean square), with the largest misses on wide gaps. Their differences between two substrates under one metal beat predicting none, though for electrons only narrowly without the gaps of over 5 eV, but those between two metals on one substrate didn't: they were 0.44 eV off against 0.38, though 70% of those measured at 0.2 eV or more had the right sign. The works were compared with those of 62 pairs, mostly from liquid drops on ceramics or glass and then raised by 28% (the median by which the solid metals' calculated surface energies exceed their liquids' measured surface tensions), and were 0.76 J/m² too high on average, most of all on nitrides, SiC and diamond, and their differences were worse than predicting none (1.04 against 0.54 J/m²). The dipole is unchecked. Where two metals' barriers were calculated to differ by 0.65 eV or more, the measured difference was typically a third of that, so a ranking of metals is the calculation's, and may not hold in real contacts. The 25 electron barriers that were calculated at 0.6 eV or less, with 1.5 eV or more for holes, were 0.5 eV too low on average. About a fifth of the library was added after this comparison: most of its magnets, ordered alloys and semimetals, every crystal of over 24 atoms, and those with Pr, Nd or a noble gas. Eleven electron barriers with those metals, seven of them Cr's, were then 0.77 eV off, or 0.43 without Cr on BN, which was 2.2 eV too low. Three more were stopped unfinished.", "properties": {"electron barrier": {"bar": "missed, with an error in a change of substrate of 0.63 eV, against a bar of 0.40 and 1.31 for predicting no change", "least_change_taken_as_resolved": "0.65 eV"}, "hole barrier": {"bar": "missed, with an error in a change of substrate of 0.80 eV, against a bar of 0.40 and 1.71 for predicting no change", "least_change_taken_as_resolved": "0.8 eV"}}, "failed": {"a barrier's change between two metals on one substrate": "an error of 0.44 eV, against a bar of 0.40 and 0.38 for predicting no change", "work of separation": "an error in a change of 1.04 J/m², against a bar of 0.45 and 0.54 for predicting no change"}}, "warnings": ["The 4f electrons of Lu are held in the core, as for a trivalent atom, by pslibrary's PAW files with an added f projector that was set by agreement with VASP.", "CdZnTe₂ is a small ordered cell, which stands for a crystal whose mixed atoms are usually disordered. Its gap and band edges may differ from a random one's by a few tenths of an eV.", "Nothing tests whether the two crystals would react, or whether this interface could be grown. Other faces, endings or oxygen contents can give very different values."], "caution": "Some of these results are doubtful; see the notes after them.", "substrate": {"formula": "CdZnTe2", "space_group": "P-4m2", "lattice_lengths_A": [4.431, 4.431, 6.381], "face": "(100)", "cells_in_the_ending": 1, "outer_planes_before_relaxing": "ZnTe, CdTe at 2.2 Å", "hse06_gap_eV": 1.53, "r2scan_rvv10_gap_without_spin_orbit_coupling_eV": 1.36, "spin_orbit_coupling_included": true, "bare_ionisation_energy_eV": 5.42, "bare_electron_affinity_eV": 3.89}, "film": {"formula": "LuRh2", "space_group": "Fd-3m", "lattice_lengths_A": [7.389, 7.389, 7.389], "face": "(110)", "cells_in_the_ending": 1, "outer_planes_before_relaxing": "Rh₂, Lu₂Rh₂ at 1.3 Å, Rh₂ at 2.6 Å", "note": "The lattice lengths are the unstrained crystal's, and the bare levels the strained film's.", "bare_work_function_eV": 4.36}, "fit": "3 cells of LuRh₂(110) on 4 of CdZnTe₂(100), with [1-1-2] along [010], in 113.1 Å² and 170 atoms; the film is strained by −0.3% and −2.1% in the plane and +1.3% along its normal", "values": {"electron_barrier_eV": 0.61, "hole_barrier_eV": 0.92, "work_of_separation_J_per_m2": 1.89, "shortest_distance_across_A": 2.45, "interface_dipole_eV": -0.14}, "standard_errors": {"work_of_separation_J_per_m2": 0.02, "electron_barrier_eV": 0.04, "hole_barrier_eV": 0.04, "interface_dipole_eV": 0.09, "shortest_distance_across_A": 0.08}, "definitions": {"electron_barrier_eV": "The substrate's conduction edge less the Fermi level.", "hole_barrier_eV": "The Fermi level less the substrate's valence edge.", "work_of_separation_J_per_m2": "The energy to part the interface into two relaxed slabs, with the film still strained.", "shortest_distance_across_A": "The shortest distance between an atom of the substrate and one of the film.", "interface_dipole_eV": "How far joining raises the film's levels against the substrate's, from where a common vacuum level puts them.", "standard_errors": "Rough allowances for tied endings, a field in a slab, charge in r²SCAN's bands or a semimetal's gap on the k-mesh. They aren't statistical, and leave out the method's own error."}, "search": ["the learned potential PET-MAD, with D3's dispersion, relaxed 64 placings of 6 pairs of endings, and has a work of separation of 2.04 J/m² for this one", "CdZnTe₂ ends, before relaxing and in one cell of its face, in ZnTe, CdTe at 2.2 Å", "LuRh₂ ends, before relaxing and in one cell of its face, in Rh₂, Lu₂Rh₂ at 1.3 Å, Rh₂ at 2.6 Å", "CdZnTe₂'s indices are on its ordered cell's axes, and its (100) is the (110) face of its parent zincblende"], "other_endings": ["in the same DFT with CdZnTe₂ ending in CdTe, ZnTe at 2.2 Å, which ranks 0.05 J/m² behind: electron barrier 0.53 eV, hole barrier 1.00 eV, dipole +0.04 eV and work of separation 1.84 J/m² (its joined cell's furthest atom, of Cd, moved 1.38 Å; less sure, for a rearranged joined cell)", "in the same DFT with CdZnTe₂ ending in CdTe, ZnTe at 2.2 Å and LuRh₂ ending in Lu₂Rh₂, Rh₂ at 1.3 Å, Lu₂Rh₂ at 2.6 Å, which ranks 0.07 J/m² behind: electron barrier 0.55 eV, hole barrier 0.98 eV, dipole −0.45 eV and work of separation 1.82 J/m² (its joined cell's furthest atom, of Cd, moved 2.69 Å; less sure, for a rearranged joined cell)", "another pair of endings ties with the first, in this ranking or in the potential's alone, so its values could have come first"], "bonding": "shortest distance across 2.45 Å (Rh–Zn, the film's atom first); contacts within 1.17 times their covalent radii and 0.7 Å of both atoms' shortest: Rh–Zn 10.6 per nm² at 2.45–2.85 Å, Rh–Te 10.6 per nm² at 2.58–3.03 Å, Lu–Zn 3.5 per nm² at 2.95–3.14 Å, Lu–Te 3.5 per nm² at 2.97–3.17 Å", "structure": {"cell_A": [[8.861, 0.0, 0.0], [0.0, 12.761, 0.0], [0.0, 0.0, 48.0]], "symbols": "Cd Te Zn Te Cd Te Zn Te Cd Te Zn Te Cd Te Zn Te Cd Te Zn Te Cd Te Zn Te Cd Te Zn Te Cd Te Zn Te Cd Te Zn Te Cd Te Zn Te Cd Te Zn Te Cd Te Zn Te Cd Te Zn Te Cd Te Zn Te Cd Te Zn Te Cd Te Zn Te Cd Te Zn Te Cd Te Zn Te Cd Te Zn Te Cd Te Zn Te Lu Lu Rh Rh Rh Rh Lu Lu Rh Rh Rh Rh Lu Lu Rh Rh Rh Rh Lu Lu Rh Rh Rh Rh Lu Lu Rh Rh Rh Rh Lu Lu Rh Rh Rh Rh Lu Lu Rh Rh Rh Rh Lu Lu Rh Rh Rh Rh Lu Lu Rh Rh Rh Rh Lu Lu Rh Rh Rh Rh Lu Lu Rh Rh Rh Rh Lu Lu Rh Rh Rh Rh Lu Lu Rh Rh Rh Rh Lu Lu Rh Rh Rh Rh Lu Lu Rh Rh Rh Rh", "substrate_atoms": 80, "positions_from_the_learned_potential_A": [[8.86, 12.3, 8.15], [2.21, 4.46, 7.43], [2.21, 3.23, 9.74], [8.86, 1.75, 9.8], [0.0, 0.0, 12.0], [2.22, 4.65, 12.0], [2.22, 3.19, 14.22], [0.0, 1.73, 14.22], [0.0, 0.0, 16.43], [2.22, 4.65, 16.43], [2.22, 3.19, 18.65], [0.0, 1.73, 18.65], [0.0, 0.0, 20.86], [2.22, 4.65, 20.86], [2.2, 3.16, 23.02], [8.86, 1.73, 23.1], [0.08, 12.7, 25.27], [2.21, 4.66, 25.2], [1.52, 3.71, 27.52], [7.78, 1.28, 27.48], [8.86, 5.92, 8.15], [2.21, 10.85, 7.43], [2.21, 9.61, 9.74], [8.86, 8.13, 9.8], [0.0, 6.38, 12.0], [2.22, 11.03, 12.0], [2.22, 9.57, 14.22], [0.0, 8.11, 14.22], [0.0, 6.38, 16.43], [2.22, 11.03, 16.43], [2.22, 9.57, 18.65], [0.0, 8.11, 18.65], [0.0, 6.38, 20.86], [2.22, 11.03, 20.86], [2.17, 9.56, 23.06], [8.86, 8.07, 23.11], [8.85, 6.39, 25.38], [2.3, 11.05, 25.27], [2.09, 10.59, 27.88], [0.11, 8.26, 27.51], [4.43, 12.3, 8.15], [6.64, 4.46, 7.43], [6.64, 3.23, 9.74], [4.43, 1.75, 9.8], [4.43, 0.0, 12.0], [6.65, 4.65, 12.0], [6.65, 3.19, 14.22], [4.43, 1.73, 14.22], [4.43, 0.0, 16.43], [6.65, 4.65, 16.43], [6.65, 3.19, 18.65], [4.43, 1.73, 18.65], [4.43, 0.0, 20.86], [6.65, 4.65, 20.86], [6.65, 3.18, 23.08], [4.43, 1.75, 23.11], [4.51, 0.03, 25.32], [6.71, 4.6, 25.4], [6.13, 4.77, 28.04], [3.72, 1.33, 27.8], [4.43, 5.92, 8.15], [6.64, 10.85, 7.43], [6.64, 9.61, 9.74], [4.43, 8.13, 9.8], [4.43, 6.38, 12.0], [6.65, 11.03, 12.0], [6.65, 9.57, 14.22], [4.43, 8.11, 14.22], [4.43, 6.38, 16.43], [6.65, 11.03, 16.43], [6.65, 9.57, 18.65], [4.43, 8.11, 18.65], [4.43, 6.38, 20.86], [6.65, 11.03, 20.86], [6.64, 9.47, 22.96], [4.39, 8.11, 23.04], [4.5, 6.25, 25.09], [6.66, 11.04, 25.05], [6.28, 10.34, 27.51], [4.51, 8.01, 27.34], [4.66, 6.41, 40.52], [4.42, 9.74, 40.52], [0.11, 8.08, 40.57], [7.5, 5.95, 40.5], [6.73, 8.13, 39.44], [8.26, 3.77, 39.44], [0.09, 6.51, 37.98], [6.03, 5.4, 37.98], [4.54, 8.08, 38.05], [6.02, 10.21, 38.02], [8.22, 3.84, 36.77], [6.77, 8.06, 36.77], [4.55, 6.49, 35.41], [4.53, 9.68, 35.41], [0.11, 8.08, 35.41], [7.5, 5.95, 35.41], [6.74, 8.08, 34.13], [8.23, 3.84, 34.13], [0.12, 6.47, 32.74], [6.0, 5.44, 32.75], [4.54, 8.07, 32.77], [6.03, 10.18, 32.73], [8.24, 3.87, 31.5], [6.76, 8.01, 31.47], [4.58, 6.49, 30.06], [4.48, 9.84, 29.96], [0.12, 8.05, 30.15], [7.49, 5.9, 30.03], [6.65, 8.2, 28.86], [8.3, 3.51, 28.86], [7.62, 10.67, 40.52], [7.37, 1.24, 40.52], [3.07, 12.34, 40.57], [1.59, 10.21, 40.5], [0.82, 12.38, 39.44], [2.35, 8.03, 39.44], [3.05, 10.76, 37.98], [0.13, 9.65, 37.98], [7.5, 12.33, 38.05], [0.12, 1.7, 38.02], [2.32, 8.09, 36.77], [0.86, 12.32, 36.77], [7.51, 10.74, 35.41], [7.48, 1.17, 35.41], [3.07, 12.33, 35.41], [1.59, 10.21, 35.41], [0.83, 12.33, 34.12], [2.35, 8.08, 34.14], [3.09, 10.72, 32.75], [0.11, 9.65, 32.82], [7.51, 12.3, 32.74], [0.1, 1.71, 32.84], [2.33, 8.07, 31.49], [1.0, 12.4, 31.49], [7.62, 10.66, 30.12], [7.4, 1.19, 30.4], [3.06, 12.33, 29.68], [1.61, 10.23, 30.29], [0.48, 12.46, 28.88], [2.44, 8.09, 28.88], [1.71, 2.16, 40.52], [1.47, 5.49, 40.52], [6.02, 3.83, 40.57], [4.55, 1.7, 40.5], [3.78, 3.87, 39.44], [5.31, 12.28, 39.44], [6.0, 2.25, 37.98], [3.08, 1.14, 37.98], [1.59, 3.83, 38.05], [3.07, 5.95, 38.02], [5.27, 12.35, 36.77], [3.81, 3.81, 36.77], [1.6, 2.23, 35.41], [1.58, 5.42, 35.41], [6.02, 3.83, 35.41], [4.54, 1.7, 35.41], [3.79, 3.84, 34.13], [5.3, 12.32, 34.09], [5.98, 2.27, 32.9], [3.06, 1.16, 32.75], [1.57, 3.83, 32.8], [3.05, 5.96, 32.79], [5.17, 12.27, 31.43], [3.71, 3.88, 31.46], [1.6, 2.15, 30.08], [1.47, 5.48, 29.96], [5.98, 3.82, 30.34], [4.52, 1.72, 30.31], [3.68, 3.88, 28.84], [5.78, 12.5, 28.73]], "relaxed_positions_A": [[8.86, 12.3, 8.15], [2.21, 4.46, 7.43], [2.21, 3.23, 9.74], [8.86, 1.75, 9.8], [0.0, 0.0, 12.0], [2.22, 4.65, 12.0], [2.22, 3.19, 14.22], [0.0, 1.73, 14.22], [0.0, 0.0, 16.43], [2.22, 4.65, 16.43], [2.22, 3.19, 18.65], [0.0, 1.73, 18.65], [0.0, 0.0, 20.86], [2.22, 4.65, 20.86], [2.19, 3.15, 23.02], [8.86, 1.7, 23.11], [0.23, 12.73, 25.34], [2.15, 4.68, 25.17], [1.51, 3.76, 27.52], [7.86, 1.4, 27.43], [8.86, 5.92, 8.15], [2.21, 10.85, 7.43], [2.21, 9.61, 9.74], [8.86, 8.13, 9.8], [0.0, 6.38, 12.0], [2.22, 11.03, 12.0], [2.22, 9.57, 14.22], [0.0, 8.11, 14.22], [0.0, 6.38, 16.43], [2.22, 11.03, 16.43], [2.22, 9.57, 18.65], [0.0, 8.11, 18.65], [0.0, 6.38, 20.86], [2.22, 11.03, 20.86], [2.17, 9.56, 23.07], [8.86, 8.04, 23.14], [8.8, 6.42, 25.49], [2.41, 11.05, 25.28], [2.05, 10.64, 27.88], [0.1, 8.38, 27.56], [4.43, 12.3, 8.15], [6.64, 4.46, 7.43], [6.64, 3.23, 9.74], [4.43, 1.75, 9.8], [4.43, 0.0, 12.0], [6.65, 4.65, 12.0], [6.65, 3.19, 14.22], [4.43, 1.73, 14.22], [4.43, 0.0, 16.43], [6.65, 4.65, 16.43], [6.65, 3.19, 18.65], [4.43, 1.73, 18.65], [4.43, 0.0, 20.86], [6.65, 4.65, 20.86], [6.64, 3.15, 23.07], [4.43, 1.72, 23.14], [4.67, 0.03, 25.41], [6.63, 4.63, 25.37], [6.21, 4.65, 27.99], [3.67, 1.28, 27.82], [4.43, 5.92, 8.15], [6.64, 10.85, 7.43], [6.64, 9.61, 9.74], [4.43, 8.13, 9.8], [4.43, 6.38, 12.0], [6.65, 11.03, 12.0], [6.65, 9.57, 14.22], [4.43, 8.11, 14.22], [4.43, 6.38, 16.43], [6.65, 11.03, 16.43], [6.65, 9.57, 18.65], [4.43, 8.11, 18.65], [4.43, 6.38, 20.86], [6.65, 11.03, 20.86], [6.66, 9.47, 22.97], [4.4, 8.12, 23.03], [4.43, 6.28, 25.12], [6.8, 11.05, 25.04], [6.34, 10.34, 27.49], [4.49, 8.07, 27.33], [4.64, 6.4, 40.53], [4.4, 9.73, 40.53], [0.09, 8.08, 40.58], [7.48, 5.94, 40.51], [6.71, 8.12, 39.45], [8.24, 3.76, 39.44], [0.07, 6.5, 37.99], [6.01, 5.39, 37.99], [4.52, 8.07, 38.05], [6.0, 10.2, 38.03], [8.2, 3.83, 36.78], [6.75, 8.06, 36.78], [4.53, 6.48, 35.42], [4.51, 9.67, 35.42], [0.09, 8.07, 35.42], [7.47, 5.94, 35.42], [6.73, 8.08, 34.14], [8.23, 3.81, 34.17], [0.1, 6.47, 32.77], [5.98, 5.44, 32.75], [4.53, 8.06, 32.74], [6.0, 10.18, 32.73], [8.15, 3.9, 31.58], [6.78, 8.01, 31.52], [4.59, 6.46, 30.03], [4.46, 9.84, 29.96], [0.1, 8.06, 30.15], [7.47, 5.91, 30.05], [6.62, 8.19, 28.86], [8.36, 3.53, 28.96], [7.59, 10.66, 40.53], [7.35, 1.23, 40.53], [3.04, 12.33, 40.58], [1.57, 10.2, 40.51], [0.8, 12.37, 39.45], [2.33, 8.02, 39.44], [3.02, 10.75, 37.99], [0.1, 9.64, 37.99], [7.47, 12.33, 38.05], [0.09, 1.69, 38.03], [2.29, 8.08, 36.78], [0.84, 12.31, 36.78], [7.48, 10.73, 35.42], [7.46, 1.16, 35.42], [3.04, 12.32, 35.42], [1.57, 10.2, 35.42], [0.8, 12.34, 34.15], [2.32, 8.06, 34.15], [3.07, 10.72, 32.73], [0.09, 9.66, 32.82], [7.47, 12.32, 32.72], [0.08, 1.71, 32.8], [2.26, 8.05, 31.55], [0.94, 12.34, 31.53], [7.61, 10.67, 30.13], [7.33, 1.18, 30.35], [3.01, 12.3, 29.71], [1.59, 10.19, 30.29], [0.37, 12.45, 28.9], [2.44, 8.06, 28.91], [1.69, 2.15, 40.53], [1.44, 5.48, 40.53], [6.0, 3.82, 40.58], [4.53, 1.69, 40.51], [3.75, 3.86, 39.45], [5.28, 12.27, 39.44], [5.98, 2.24, 37.99], [3.06, 1.14, 37.99], [1.57, 3.82, 38.05], [3.05, 5.94, 38.03], [5.25, 12.34, 36.78], [3.79, 3.8, 36.78], [1.58, 2.22, 35.42], [1.55, 5.41, 35.42], [6.0, 3.82, 35.42], [4.52, 1.69, 35.42], [3.75, 3.84, 34.16], [5.28, 12.29, 34.13], [5.97, 2.25, 32.9], [3.03, 1.14, 32.73], [1.55, 3.84, 32.75], [3.04, 5.95, 32.78], [5.16, 12.3, 31.48], [3.79, 3.82, 31.57], [1.58, 2.12, 30.06], [1.46, 5.48, 30.03], [5.97, 3.79, 30.28], [4.47, 1.73, 30.26], [3.61, 3.94, 28.93], [5.75, 12.43, 28.76]], "largest_force_eV_per_A": 0.072}, "notes_on_the_results": {"known_limit": "Under CdZnTe₂(100), the ordered cell's planes have unlike shares of its two mixed elements, where a random alloy's are alike. So the bare levels and the values there belong to that ordering and ending, and needn't be the alloy's. The crystals have begun to react or mix, which the values include, where atoms have lost at least half of their shortest bonds to their own crystal and are bonded to the other: 1 Te of CdZnTe₂ (from Zn to Rh) and 1 Zn of CdZnTe₂ (from Te to Rh). Against measurements of liquid metals on crystals with a gap, this method's works of separation did worse than predicting no change. They are those of ideal, clean faces, and can be many times the measured ones, above all on diamond, SiC and nitrides. Where our DFT code holds a lanthanide's 4f shell in the core, it uses pslibrary's PAW files with an added f projector. That projector was set by agreement with VASP, so a repeat in VASP isn't wholly independent.", "warnings": ["The joined cell has rearranged, moving an atom of Zn in CdZnTe₂ by 1.6 Å, and another search could end elsewhere."]}, "run_times": ["structure search with the learned potential PET-MAD and D3 (170 atoms): 471 s on 16 vCPUs (AMD EPYC).", "r²SCAN+rVV10 potentials and edges of a bulk crystal in our DFT code (4 atoms): 5 s on 16 vCPUs (AMD EPYC).", "HSE06 band edges of a bulk crystal in our DFT code (4 atoms): 8 s on 16 vCPUs (AMD EPYC).", "r²SCAN+rVV10 relaxation of a slab in our DFT code, 8 runs (90 to 170 atoms): 498 to 7,009 s each on 16 vCPUs (AMD EPYC, Intel Xeon).", "r²SCAN+rVV10 single point of a slab in our DFT code, 3 runs (170 atoms): 1,197 to 2,525 s each on 60 vCPUs (AMD EPYC, Intel Xeon).", "r²SCAN+rVV10 relaxation of a slab in our DFT code, 2 runs (80 atoms): 47 to 152 s each on 16 vCPUs (AMD EPYC, Intel Xeon).", "r²SCAN+rVV10 single point of a slab in our DFT code, 2 runs (80 atoms): 132 to 207 s each on 16 vCPUs (AMD EPYC, Intel Xeon).", "r²SCAN+rVV10 single point of a slab in our DFT code, 2 runs (90 atoms): 587 to 802 s each on 16 vCPUs (AMD EPYC)."]}